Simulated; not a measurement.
{"material": "Fm-3m Ir(111) on P4₂/mnm NiF₂(101)", "family": "metals on semiconductors and insulators", "design": {"substrate": "NiF2", "film": "Ir", "fit": 1}, "method": "One abrupt interface between two stoichiometric slabs in vacuum, at 0 K, with the film strained to the substrate. Indices are on the axes of each space group's standard setting. Each crystal was relaxed beforehand in r²SCAN+rVV10 in VASP. The learned potential PET-MAD ranked its faces and endings, and with D3 chose the arrangement, and but for magnetic metals and some other magnets set the film's thinning and inner displacements and each slab's far face, which DFT holds as they are. r²SCAN+rVV10 in our DFT code (PAW, 480 eV, dipole correction) relaxed up to 6 Å on each side of the interface, and the same atoms of each slab alone, for up to three pairs of endings. The values are those of the pair with the highest work of separation less the cost of its two cuts, which is the potential's less what the bare slabs gain in DFT. Band edges are those of the unstrained bulk crystals in HSE06, plus any spin–orbit shift from r²SCAN in VASP, lined up by the atoms' potentials in each slab's middle, and followed to the interface along any field there.", "check_against_measurements": {"summary": "The barriers were compared with published measurements on 249 pairs, whatever face was measured and with a pair's two barriers related by its measured gap, and were 0.45 eV off for electrons and 0.53 for holes (root mean square), with the largest misses on wide gaps. Their differences between two substrates under one metal beat predicting none, though for electrons only narrowly without the gaps of over 5 eV, but those between two metals on one substrate didn't: they were 0.44 eV off against 0.38, though 70% of those measured at 0.2 eV or more had the right sign. The works were compared with those of 62 pairs, mostly from liquid drops on ceramics or glass and then raised by 28% (the median by which the solid metals' calculated surface energies exceed their liquids' measured surface tensions), and were 0.76 J/m² too high on average, most of all on nitrides, SiC and diamond, and their differences were worse than predicting none (1.04 against 0.54 J/m²). The dipole is unchecked. Where two metals' barriers were calculated to differ by 0.65 eV or more, the measured difference was typically a third of that, so a ranking of metals is the calculation's, and may not hold in real contacts. The 25 electron barriers that were calculated at 0.6 eV or less, with 1.5 eV or more for holes, were 0.5 eV too low on average. About a fifth of the library was added after this comparison: most of its magnets, ordered alloys and semimetals, every crystal of over 24 atoms, and those with Pr, Nd or a noble gas. Eleven electron barriers with those metals, seven of them Cr's, were then 0.77 eV off, or 0.43 without Cr on BN, which was 2.2 eV too low. Three more were stopped unfinished.", "properties": {"electron barrier": {"bar": "missed, with an error in a change of substrate of 0.63 eV, against a bar of 0.40 and 1.31 for predicting no change", "least_change_taken_as_resolved": "0.65 eV"}, "hole barrier": {"bar": "missed, with an error in a change of substrate of 0.80 eV, against a bar of 0.40 and 1.71 for predicting no change", "least_change_taken_as_resolved": "0.8 eV"}}, "failed": {"a barrier's change between two metals on one substrate": "an error of 0.44 eV, against a bar of 0.40 and 0.38 for predicting no change", "work of separation": "an error in a change of 1.04 J/m², against a bar of 0.45 and 0.54 for predicting no change"}}, "known_limit": "Against measurements of liquid metals on crystals with a gap, this method's works of separation did worse than predicting no change. They are those of ideal, clean faces, and can be many times the measured ones, above all on diamond, SiC and nitrides.", "warnings": ["HSE06 can miss a magnet's gap by over 1 eV. It makes those of iron(III)'s and chromium(III)'s oxides too wide, and those of manganese(II)'s compounds too narrow.", "Nothing tests how far the two crystals would react in time, or whether this interface could be grown. Other faces, endings or oxygen contents can give very different values."], "substrate": {"formula": "NiF2", "space_group": "P4_2/mnm", "lattice_lengths_A": [4.618, 4.618, 3.058], "face": "(101)", "cells_in_the_ending": 1, "outer_planes_before_relaxing": "F₂, Ni₂ at 0.8 Å, F₂ at 1.5 Å, F₂ at 2.5 Å", "on_the_relaxed_bare_face": "each element's outermost atom lies at a depth of 0.0 Å for F and 0.8 Å for Ni", "space_group_note": "The group is that without the spins. The cell was relaxed in a magnetic order of lower symmetry.", "hse06_gap_eV": 5.99, "r2scan_rvv10_gap_without_spin_orbit_coupling_eV": 3.04, "spin_orbit_coupling_included": false, "bare_ionisation_energy_eV": 8.79, "bare_electron_affinity_eV": 2.8}, "film": {"formula": "Ir", "space_group": "Fm-3m", "lattice_lengths_A": [3.833, 3.833, 3.833], "face": "(111)", "cells_in_the_ending": 1, "outer_planes_before_relaxing": "Ir, Ir at 2.2 Å", "note": "The lattice lengths are the unstrained crystal's, and the bare levels the strained film's.", "bare_work_function_eV": 5.63}, "fit": "4 cells of Ir(111) on 1 of NiF₂(101), with [1-21] along [010], in 25.6 Å² and 72 atoms; the film is strained by +2.2% and −1.6% in the plane and +0.0% along its normal", "values": {"electron_barrier_eV": 3.04, "hole_barrier_eV": 2.95, "work_of_separation_J_per_m2": 1.23, "shortest_distance_across_A": 2.16, "interface_dipole_eV": -0.21}, "standard_errors": {}, "definitions": {"electron_barrier_eV": "The substrate's conduction edge less the Fermi level.", "hole_barrier_eV": "The Fermi level less the substrate's valence edge.", "work_of_separation_J_per_m2": "The energy to part the interface into two relaxed slabs, with the film still strained.", "shortest_distance_across_A": "The shortest distance between an atom of the substrate and one of the film.", "interface_dipole_eV": "How far joining raises the film's levels against the substrate's, from where a common vacuum level puts them."}, "search": ["the learned potential PET-MAD, with D3's dispersion, relaxed 32 placings, and has a work of separation of 0.76 J/m² for this one", "NiF₂ ends, before relaxing and in one cell of its face, in F₂, Ni₂ at 0.8 Å, F₂ at 1.5 Å, F₂ at 2.5 Å", "the potential has no spin, and was given Mg in place of Ni"], "other_endings": [], "bonding": "shortest distance across 2.16 Å (Ir–F, the film's atom first); contacts within 1.17 times their covalent radii and 0.7 Å of both atoms' shortest: Ir–F 7.8 per nm² at 2.16 Å, Ir–Ni 7.8 per nm² at 2.89–2.91 Å", "magnetism": ["bulk NiF₂ is antiferromagnetic, with 1.7 µB on Ni, which came lowest from 7 collinear starts in VASP's r²SCAN before it was relaxed, by 14 meV for each magnetic atom; longer and non-collinear orders weren't tried, and the real crystal's may differ", "in our DFT code's spheres, which differ from VASP's, its magnetic atoms nearest the interface have 1.6 µB on Ni, against 1.7 µB on Ni at the bare face; inside the slab they have 1.7 µB on Ni", "NiF₂'s cells are counted as magnetic ones, and its slab's moments needn't cancel", "with spins started as in the bulk, the joined cell has −0.1 µB, and its parts 0.0"], "moments_of_the_structures_atoms_bohr_magnetons": [-0.0, 0.0, 1.65, -1.65, -0.03, 0.03, -0.05, 0.05, 1.69, -1.69, -0.04, 0.04, -0.04, 0.04, 1.7, -1.7, -0.04, 0.04, -0.04, 0.04, 1.7, -1.7, -0.04, 0.04, -0.04, 0.04, 1.7, -1.7, -0.04, 0.04, -0.04, 0.04, 1.7, -1.7, -0.04, 0.04, -0.03, 0.03, 1.7, -1.7, -0.04, 0.04, -0.03, 0.03, 1.59, -1.58, 0.0, -0.0, 0.01, -0.04, 0.02, -0.0, -0.04, -0.06, 0.0, 0.03, -0.0, -0.0, 0.01, 0.03, 0.01, -0.0, -0.01, 0.02, 0.02, 0.0, -0.05, -0.0, -0.01, -0.01, 0.0, -0.0], "structure": {"cell_A": [[4.618, 0.0, 0.0], [0.0, 5.539, 0.0], [0.0, 0.0, 46.08]], "symbols": "F F Ni Ni F F F F Ni Ni F F F F Ni Ni F F F F Ni Ni F F F F Ni Ni F F F F Ni Ni F F F F Ni Ni F F F F Ni Ni F F Ir Ir Ir Ir Ir Ir Ir Ir Ir Ir Ir Ir Ir Ir Ir Ir Ir Ir Ir Ir Ir Ir Ir Ir", "substrate_atoms": 48, "positions_from_the_learned_potential_A": [[1.37, 5.07, 6.86], [0.94, 2.3, 6.85], [0.13, 0.77, 7.63], [2.18, 3.54, 7.63], [3.22, 1.9, 8.29], [3.71, 4.67, 8.29], [1.39, 3.4, 9.41], [0.92, 0.63, 9.42], [4.59, 4.57, 10.12], [2.33, 1.8, 10.12], [3.22, 0.2, 10.88], [3.71, 2.97, 10.88], [1.4, 1.74, 11.88], [0.91, 4.5, 11.88], [4.62, 2.9, 12.65], [2.31, 0.13, 12.65], [3.22, 4.07, 13.42], [3.71, 1.3, 13.42], [1.4, 0.05, 14.43], [0.91, 2.82, 14.43], [4.62, 1.21, 15.2], [2.31, 3.98, 15.2], [3.22, 2.38, 15.97], [3.71, 5.15, 15.97], [1.4, 3.9, 16.98], [0.91, 1.13, 16.98], [0.0, 5.06, 17.75], [2.31, 2.29, 17.75], [3.22, 0.69, 18.52], [3.71, 3.46, 18.52], [1.4, 2.21, 19.53], [0.91, 4.98, 19.53], [0.0, 3.38, 20.3], [2.31, 0.61, 20.3], [3.21, 4.54, 21.06], [3.71, 1.77, 21.06], [1.41, 0.54, 22.08], [0.9, 3.31, 22.08], [4.61, 1.69, 22.81], [2.31, 4.46, 22.82], [3.19, 2.84, 23.56], [3.74, 0.07, 23.56], [1.42, 4.39, 24.63], [0.89, 1.63, 24.63], [0.0, 5.53, 25.34], [2.31, 2.76, 25.33], [3.24, 1.19, 25.97], [3.69, 3.96, 25.96], [2.01, 1.19, 39.23], [2.77, 5.35, 37.07], [1.21, 5.35, 34.87], [1.97, 1.19, 32.63], [2.72, 5.35, 30.45], [1.16, 5.34, 28.29], [2.01, 3.96, 39.23], [2.77, 2.58, 37.07], [1.21, 2.58, 34.87], [1.97, 3.96, 32.63], [2.72, 2.59, 30.44], [1.17, 2.59, 28.28], [4.32, 2.58, 39.23], [0.46, 1.19, 37.07], [3.52, 1.2, 34.87], [4.27, 2.58, 32.63], [0.4, 1.19, 30.44], [3.49, 1.19, 28.26], [4.32, 5.35, 39.23], [0.46, 3.96, 37.07], [3.52, 3.96, 34.87], [4.28, 5.35, 32.64], [0.41, 3.97, 30.46], [3.48, 3.96, 28.26]], "relaxed_positions_A": [[1.37, 5.07, 6.86], [0.94, 2.3, 6.85], [0.13, 0.77, 7.63], [2.18, 3.54, 7.63], [3.22, 1.9, 8.29], [3.71, 4.67, 8.29], [1.39, 3.4, 9.41], [0.92, 0.63, 9.42], [4.59, 4.57, 10.12], [2.33, 1.8, 10.12], [3.22, 0.2, 10.88], [3.71, 2.97, 10.88], [1.4, 1.74, 11.88], [0.91, 4.5, 11.88], [4.62, 2.9, 12.65], [2.31, 0.13, 12.65], [3.22, 4.07, 13.42], [3.71, 1.3, 13.42], [1.4, 0.05, 14.43], [0.91, 2.82, 14.43], [4.62, 1.21, 15.2], [2.31, 3.98, 15.2], [3.22, 2.38, 15.97], [3.71, 5.15, 15.97], [1.4, 3.9, 16.98], [0.91, 1.13, 16.98], [0.0, 5.06, 17.75], [2.31, 2.29, 17.75], [3.22, 0.69, 18.52], [3.71, 3.46, 18.52], [1.4, 2.21, 19.53], [0.91, 4.98, 19.53], [0.0, 3.38, 20.3], [2.31, 0.61, 20.3], [3.21, 4.53, 21.07], [3.72, 1.76, 21.07], [1.42, 0.53, 22.1], [0.89, 3.3, 22.1], [4.61, 1.68, 22.87], [2.32, 4.45, 22.87], [3.17, 2.81, 23.64], [3.76, 0.05, 23.64], [1.41, 4.38, 24.67], [0.9, 1.61, 24.67], [0.07, 5.54, 25.47], [2.23, 2.77, 25.47], [3.25, 1.19, 26.06], [3.67, 3.96, 26.05], [2.01, 1.2, 39.13], [2.76, 5.36, 36.97], [1.21, 5.36, 34.77], [1.97, 1.2, 32.57], [2.72, 5.36, 30.36], [1.16, 5.37, 28.17], [2.01, 3.97, 39.13], [2.76, 2.59, 36.97], [1.21, 2.59, 34.77], [1.97, 3.97, 32.56], [2.71, 2.6, 30.35], [1.18, 2.6, 28.16], [4.32, 2.59, 39.13], [0.46, 1.2, 36.97], [3.52, 1.21, 34.77], [4.28, 2.59, 32.54], [0.41, 1.2, 30.33], [3.47, 1.21, 28.21], [4.32, 5.36, 39.13], [0.46, 3.97, 36.97], [3.52, 3.98, 34.77], [4.28, 5.36, 32.56], [0.41, 3.98, 30.35], [3.49, 3.98, 28.21]], "largest_force_eV_per_A": 0.053}, "run_times": ["structure search with the learned potential PET-MAD and D3 (72 atoms): 131 s on 16 vCPUs (AMD EPYC).", "r²SCAN+rVV10 potentials and edges of a bulk crystal in our DFT code (6 atoms): 6 s on 16 vCPUs (AMD EPYC).", "HSE06 band edges of a bulk crystal in our DFT code (6 atoms): 16 s on 16 vCPUs (Intel Xeon).", "r²SCAN+rVV10 relaxation of a slab in our DFT code, 3 runs (24 to 72 atoms): 38 to 1,225 s each on 16 vCPUs (AMD EPYC, Intel Xeon).", "r²SCAN+rVV10 single point of a slab in our DFT code (72 atoms): 235 s on 60 vCPUs (AMD EPYC).", "r²SCAN+rVV10 single point of a slab in our DFT code, 2 runs (24 to 48 atoms): 18 to 113 s each on 16 vCPUs (AMD EPYC, Intel Xeon)."]}